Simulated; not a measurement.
{"series": "Selective deposition: each precursor on a layer of EtSH [ethanethiol] on amorphous HfO₂ with 6.7 OH per nm²", "what_changes": "the precursor", "about": "These values are gathered from the members' own records, and the series may have further members that aren't given here. A pair of members is compared in the methods that have both. The methods disagree on it if two put it in opposite orders, each by more than any stated margin, and it's otherwise too close to tell if one is within that margin. Signs are counted likewise. A percentage is null where the mean size is within the margin. Agreement between methods doesn't show that they're right.", "quantities": [{"quantity": "the whole precursor's adsorption energy on the full layer, in eV", "methods_and_checks": ["Plane-wave PAW DFT on slabs in the DFT code. Learned potentials proposed the structures, r²SCAN+rVV10 converged them, and any other method is a single point on those. Energies have no zero-point terms. Each member has the fastest of its searched reactions, by transition-state theory at 250 °C and 10 Pa, so the sort can change along the series. A product can fall back until its by-product leaves, or until a further step uses it up, which is assumed to take a second. An H atom that splits off an arriving molecule on a metal is assumed not to return. The layer is one packing in a small periodic cell, on an ideal slab, and a missing molecule repeats in every cell. A real layer has a range of gaps, and boundaries and dirt, and can spread aside to make room. A co-reactant can also change it, as by hydrolysing a silane's remaining ligands. So these numbers don't say whether a real film grows. No barrier in a layer has been checked against a measurement. Forty cases on layers were searched again, from another seed and with twice the effort. In r²SCAN+rVV10, 76 bound states moved by 0.06 eV on average (5% of the binding), and three were lower by 0.2 to 0.9 eV. 126 reactions' tops moved by 0.15 eV (13% of their mean distance from the gas's level): 12 were lower by 0.2 to 1.3 eV, and 14 higher by 0.2 to 1.0. So the fastest rate at 250 °C moved over a hundredfold on 17 of 75 faces. Both searches share their potentials and their rules for sites, and can miss the same path. These are calculated steps on ideal slabs, and no forecast of whether or where a film grows, even where the methods agree. A rule that we built on such steps called 22 of 50 published cases of selective deposition rightly (44%), where always saying “no selectivity” gets 25."], "members": [{"member": "HfCp(NMe₂)₃ [(cyclopentadienyl)tris(dimethylamido)hafnium]", "r²SCAN+rVV10": -0.89, "rev-vdW-DF2": -0.78, "optB88-vdW": -1.14, "HSE06-D3(BJ)": -1.01, "ωB97M-V": -1.04}]}, {"quantity": "the energy of the fastest reaction's top on the full layer, from the reactants, in eV"}, {"quantity": "the whole precursor's adsorption energy on the layer with one molecule missing, in eV", "methods_and_checks": ["Plane-wave PAW DFT on slabs in the DFT code. Learned potentials proposed the structures, r²SCAN+rVV10 converged them, and any other method is a single point on those. Energies have no zero-point terms. Each member has the fastest of its searched reactions, by transition-state theory at 250 °C and 10 Pa, so the sort can change along the series. A product can fall back until its by-product leaves, or until a further step uses it up, which is assumed to take a second. An H atom that splits off an arriving molecule on a metal is assumed not to return. The layer is one packing in a small periodic cell, on an ideal slab, and a missing molecule repeats in every cell. A real layer has a range of gaps, and boundaries and dirt, and can spread aside to make room. A co-reactant can also change it, as by hydrolysing a silane's remaining ligands. So these numbers don't say whether a real film grows. No barrier in a layer has been checked against a measurement. Forty cases on layers were searched again, from another seed and with twice the effort. In r²SCAN+rVV10, 76 bound states moved by 0.06 eV on average (5% of the binding), and three were lower by 0.2 to 0.9 eV. 126 reactions' tops moved by 0.15 eV (13% of their mean distance from the gas's level): 12 were lower by 0.2 to 1.3 eV, and 14 higher by 0.2 to 1.0. So the fastest rate at 250 °C moved over a hundredfold on 17 of 75 faces. Both searches share their potentials and their rules for sites, and can miss the same path. These are calculated steps on ideal slabs, and no forecast of whether or where a film grows, even where the methods agree. A rule that we built on such steps called 22 of 50 published cases of selective deposition rightly (44%), where always saying “no selectivity” gets 25."], "members": [{"member": "HfCp(NMe₂)₃ [(cyclopentadienyl)tris(dimethylamido)hafnium]", "r²SCAN+rVV10": -1.21, "rev-vdW-DF2": -1.08, "optB88-vdW": -1.5, "HSE06-D3(BJ)": -1.46, "ωB97M-V": -1.4}]}, {"quantity": "the energy of the fastest reaction's top on the layer with one molecule missing, from the reactants, in eV"}]}